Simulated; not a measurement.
{"material": "I4/mmm Sr₃Ti₂O₇(001) on I-42d CuInTe₂(001)", "family": "junctions of semiconductors and insulators", "design": {"substrate": "CuInTe2", "film": "Sr3Ti2O7", "fit": 1}, "method": "One abrupt interface between two stoichiometric slabs in vacuum, at 0 K, with the film strained to the substrate. Indices are on the axes of each space group's standard setting. Each crystal was relaxed beforehand in r²SCAN+rVV10 in VASP. The learned potential PET-MAD ranked its faces and endings, and with D3 chose the arrangement, and but for magnetic metals and some other magnets set the film's thinning and inner displacements and each slab's far face, which DFT holds as they are. r²SCAN+rVV10 in our DFT code (PAW, 480 eV, dipole correction) relaxed up to 6 Å on each side of the interface, and the same atoms of each slab alone, for up to three pairs of endings. The values are those of the pair with the highest work of separation less the cost of its two cuts, which is the potential's less what the bare slabs gain in DFT. Band edges are those of the unstrained bulk crystals in HSE06, plus any spin–orbit shift from r²SCAN in VASP, lined up by the atoms' potentials in each slab's middle, and followed to the interface along any field there.", "check_against_measurements": {"summary": "The valence offsets were compared with published measurements on 103 pairs, whatever face was measured, and the conduction offsets on 40, many of them derived from measured gaps. They were 0.91 and 0.93 eV off (root mean square). Half of the valence offsets were within 0.38 eV, but 19 missed by over 1 eV, and the worst by 3.9 eV. Sorted afterwards, those with a face that is said to be made neutral by a partly filled plane, or with a warning of a field, did no better than predicting no change, and those with a gap of over 6 eV were about 1.2 eV off. The work and the dipole are unchecked. About a fifth of the library was added after this comparison: most of its magnets, ordered alloys and semimetals, every crystal of over 24 atoms, and those with Pr, Nd or a noble gas.", "properties": {"valence offset": {"bar": "missed, with a mean error in a change of 0.92 eV, against a bar of 0.35 and 1.76 for predicting no change", "least_change_taken_as_resolved": "0.95 eV"}, "conduction offset": {"bar": "missed, with a mean error in a change of 0.70 eV, against a bar of 0.35 and 1.42 for predicting no change", "least_change_taken_as_resolved": "0.95 eV"}}}, "known_limit": "Our DFT code often warns that a k-mesh, which is shifted off Γ, lacks the crystal's symmetry. For 107 bulk crystals with that warning, the HSE06 gaps were within 0.1 eV of VASP's. Its effect on the slabs is untested.", "warnings": ["Nothing tests how far the two crystals would react in time, or whether this interface could be grown. Other faces, endings or oxygen contents can give very different values."], "caution": "Some of these results are doubtful; see the notes after them.", "substrate": {"formula": "CuInTe2", "space_group": "I-42d", "lattice_lengths_A": [6.209, 6.209, 12.407], "face": "(001)", "cells_in_the_ending": 1, "outer_planes_before_relaxing": "Te, CuIn at 1.6 Å (the cut goes through a plane of Te₂, and leaves it partly filled, with Te)", "on_the_relaxed_bare_face": "each element's outermost atom lies at a depth of 0.0 Å for Te, 2.0 Å for Cu and 2.1 Å for In", "hse06_gap_eV": 0.83, "r2scan_rvv10_gap_without_spin_orbit_coupling_eV": 0.46, "spin_orbit_coupling_included": true, "bare_ionisation_energy_eV": 5.65, "bare_electron_affinity_eV": 4.82}, "film": {"formula": "Sr3Ti2O7", "space_group": "I4/mmm", "lattice_lengths_A": [3.896, 3.896, 20.329], "face": "(001)", "cells_in_the_ending": 1, "outer_planes_before_relaxing": "SrO, TiO₂ at 2.0 Å", "on_the_relaxed_bare_face": "each element's outermost atom lies at a depth of 0.0 Å for O, 0.2 Å for Sr and 1.9 Å for Ti", "note": "The lattice lengths are the unstrained crystal's, and the bare levels the strained film's.", "hse06_gap_eV": 3.45, "r2scan_rvv10_gap_without_spin_orbit_coupling_eV": 2.35, "spin_orbit_coupling_included": true, "bare_ionisation_energy_eV": 4.8, "bare_electron_affinity_eV": 1.35}, "fit": "5 cells of Sr₃Ti₂O₇(001) on 2 of CuInTe₂(001), with [120] along [110], in 77.1 Å² and 184 atoms; the film is strained by +0.8% and +0.8% in the plane and −0.3% along its normal", "values": {"valence_offset_eV": -1.23, "conduction_offset_eV": 1.39, "work_of_separation_J_per_m2": 0.36, "shortest_distance_across_A": 2.43, "interface_dipole_eV": -2.09, "alignment": "straddling (type I), with the lower conduction edge in CuInTe₂ and the higher valence edge in CuInTe₂"}, "standard_errors": {}, "definitions": {"valence_offset_eV": "The film's valence edge less the substrate's.", "conduction_offset_eV": "The film's conduction edge less the substrate's.", "work_of_separation_J_per_m2": "The energy to part the interface into two relaxed slabs, with the film still strained.", "shortest_distance_across_A": "The shortest distance between an atom of the substrate and one of the film.", "interface_dipole_eV": "How far joining raises the film's levels against the substrate's, from where a common vacuum level puts them."}, "search": ["the learned potential PET-MAD, with D3's dispersion, relaxed 32 placings, and has a work of separation of 0.43 J/m² for this one", "CuInTe₂ ends, before relaxing and in one cell of its face, in Te, CuIn at 1.6 Å (the cut goes through a plane of Te₂, and leaves it partly filled, with Te)", "Sr₃Ti₂O₇ ends, before relaxing and in one cell of its face, in SrO, TiO₂ at 2.0 Å"], "other_endings": [], "bonding": "shortest distance across 2.43 Å (O–Te, the film's atom first); contacts within 1.17 times their covalent radii and 0.7 Å of both atoms' shortest: none", "structure": {"cell_A": [[6.209, 6.209, 0.0], [-6.209, 6.209, 0.0], [0.0, 0.0, 60.48]], "symbols": "Te Cu In Te Te Cu In Te Te Cu In Te Te Cu In Te Te Cu In Te Te Cu In Te Te Cu In Te Te Cu In Te Te Cu In Te Te Cu In Te Te Cu In Te Te Cu In Te Te Cu In Te Te Cu In Te Te Cu In Te Te Cu In Te O Sr Ti O O Sr O O O Ti Sr O O Sr Ti O O Sr O O O Ti Sr O O Sr Ti O O Sr O O O Ti Sr O O Sr Ti O O Sr O O O Ti Sr O O Sr Ti O O Sr O O O Ti Sr O O Sr Ti O O Sr O O O Ti Sr O O Sr Ti O O Sr O O O Ti Sr O O Sr Ti O O Sr O O O Ti Sr O O Sr Ti O O Sr O O O Ti Sr O O Sr Ti O O Sr O O O Ti Sr O", "substrate_atoms": 64, "positions_from_the_learned_potential_A": [[1.67, 4.45, 7.24], [0.49, 9.88, 9.27], [2.63, 5.71, 9.36], [-1.47, 10.65, 10.73], [1.56, 1.75, 10.68], [-3.09, 9.3, 12.25], [0.0, 0.04, 12.3], [-1.76, 7.76, 13.83], [1.76, 4.66, 13.83], [3.1, 6.21, 15.38], [-0.0, 9.31, 15.38], [-4.66, 7.55, 16.93], [4.66, 4.87, 16.93], [6.21, 6.21, 18.48], [3.1, 3.1, 18.48], [1.34, 4.66, 20.03], [-1.34, 7.76, 20.03], [-0.0, 9.31, 21.58], [3.1, 6.21, 21.58], [-1.55, 10.65, 23.13], [1.55, 1.76, 23.13], [3.1, 3.1, 24.68], [6.21, 6.21, 24.68], [-1.76, 7.76, 26.23], [1.76, 4.66, 26.23], [3.13, 6.18, 27.78], [-0.01, 9.37, 27.72], [-4.83, 7.5, 29.44], [4.59, 4.76, 29.36], [5.56, 6.7, 30.8], [-2.53, 8.62, 30.63], [-1.09, 7.87, 32.8], [1.67, 10.66, 7.24], [0.49, 3.67, 9.27], [-3.58, 5.71, 9.36], [-1.47, 4.44, 10.73], [1.56, 7.95, 10.68], [-3.09, 3.09, 12.25], [0.0, 6.25, 12.3], [4.44, 7.76, 13.83], [-4.44, 4.66, 13.83], [-3.1, 6.21, 15.38], [-0.0, 3.1, 15.38], [1.55, 7.55, 16.93], [-1.55, 4.87, 16.93], [-0.0, 6.21, 18.48], [3.1, 9.31, 18.48], [1.34, 10.87, 20.03], [-1.34, 1.55, 20.03], [-0.0, 3.1, 21.58], [-3.1, 6.21, 21.58], [-1.55, 4.44, 23.13], [1.55, 7.97, 23.13], [3.1, 9.31, 24.68], [-0.0, 6.21, 24.68], [4.44, 7.76, 26.23], [-4.44, 4.66, 26.23], [-3.16, 6.24, 27.84], [0.0, 3.15, 27.77], [1.47, 7.53, 29.23], [-1.61, 4.84, 29.4], [-0.44, 6.7, 30.7], [3.66, 8.66, 30.56], [4.1, 7.2, 32.82], [2.54, 8.9, 53.24], [-4.9, 5.19, 53.02], [0.07, 1.46, 51.34], [0.68, 9.52, 51.3], [-3.04, 4.56, 51.3], [-4.9, 5.18, 49.32], [0.06, 1.45, 49.34], [-4.28, 7.04, 47.41], [5.65, 5.8, 47.41], [0.06, 1.45, 47.38], [-4.9, 5.18, 45.62], [0.06, 1.45, 45.43], [-4.9, 5.18, 43.15], [0.06, 1.45, 42.95], [-4.9, 5.18, 41.2], [-3.04, 4.56, 41.17], [0.68, 9.52, 41.17], [0.06, 1.47, 39.23], [-4.9, 5.17, 39.25], [5.65, 5.8, 37.28], [-4.28, 7.04, 37.29], [-4.93, 5.2, 37.23], [0.08, 1.51, 35.49], [-4.87, 5.17, 35.36], [0.06, 1.45, 53.24], [-1.17, 3.95, 53.02], [-2.42, 6.43, 51.34], [-1.8, 2.07, 51.3], [0.68, 3.31, 51.3], [-1.18, 3.94, 49.32], [-2.42, 6.42, 49.34], [-0.56, 5.8, 47.41], [-3.04, 4.56, 47.41], [-2.42, 6.42, 47.38], [-1.18, 3.94, 45.62], [-2.42, 6.42, 45.43], [-1.18, 3.94, 43.15], [-2.42, 6.42, 42.95], [-1.18, 3.94, 41.2], [0.68, 3.31, 41.17], [-1.8, 2.07, 41.17], [-2.44, 6.43, 39.23], [-1.19, 3.92, 39.26], [-3.04, 4.54, 37.3], [-0.56, 5.81, 37.32], [-1.19, 3.96, 37.23], [-2.48, 6.38, 35.51], [-1.14, 4.0, 35.38], [1.3, 5.17, 53.24], [0.07, 7.67, 53.02], [-1.17, 10.15, 51.34], [-0.56, 5.8, 51.3], [1.93, 7.04, 51.3], [0.07, 7.67, 49.32], [-1.18, 10.14, 49.34], [0.68, 9.52, 47.41], [-1.8, 8.28, 47.41], [-1.18, 10.15, 47.38], [0.06, 7.66, 45.62], [-1.18, 10.14, 45.43], [0.06, 7.66, 43.15], [-1.18, 10.15, 42.95], [0.06, 7.66, 41.2], [1.93, 7.04, 41.17], [-0.56, 5.8, 41.17], [-1.19, 10.15, 39.23], [0.06, 7.68, 39.25], [-1.8, 8.28, 37.22], [0.67, 9.53, 37.28], [0.04, 7.68, 37.23], [-1.21, 10.2, 35.48], [0.17, 7.62, 35.36], [-1.18, 10.14, 53.24], [3.79, 6.43, 53.02], [2.55, 8.91, 51.34], [3.17, 4.56, 51.3], [5.65, 5.8, 51.3], [3.79, 6.42, 49.32], [2.55, 8.9, 49.34], [-1.8, 2.07, 47.41], [1.93, 7.04, 47.41], [2.55, 8.9, 47.38], [3.79, 6.42, 45.62], [2.55, 8.9, 45.43], [3.79, 6.42, 43.15], [2.55, 8.9, 42.95], [3.79, 6.42, 41.2], [5.65, 5.8, 41.17], [3.17, 4.56, 41.17], [2.54, 8.92, 39.23], [3.81, 6.43, 39.25], [1.94, 7.04, 37.31], [-1.8, 2.07, 37.23], [3.76, 6.44, 37.25], [2.49, 8.95, 35.5], [3.76, 6.29, 35.36], [-2.42, 6.41, 53.24], [2.55, 2.7, 53.02], [1.31, 5.18, 51.34], [-4.28, 7.04, 51.3], [-1.8, 8.28, 51.3], [2.55, 2.7, 49.32], [1.3, 5.17, 49.34], [3.17, 4.56, 47.41], [0.68, 3.32, 47.41], [1.3, 5.18, 47.38], [2.55, 2.7, 45.62], [1.31, 5.18, 45.43], [2.55, 2.69, 43.15], [1.3, 5.18, 42.95], [2.55, 2.7, 41.2], [-1.8, 8.28, 41.17], [-4.28, 7.04, 41.17], [1.29, 5.18, 39.23], [2.56, 2.67, 39.26], [0.67, 3.31, 37.34], [3.17, 4.55, 37.34], [2.53, 2.73, 37.22], [1.29, 5.21, 35.49], [2.45, 2.75, 35.37]], "relaxed_positions_A": [[1.67, 4.45, 7.24], [0.49, 9.88, 9.27], [2.63, 5.71, 9.36], [-1.47, 10.65, 10.73], [1.56, 1.75, 10.68], [-3.09, 9.3, 12.25], [0.0, 0.04, 12.3], [-1.76, 7.76, 13.83], [1.76, 4.66, 13.83], [3.1, 6.21, 15.38], [0.0, 9.31, 15.38], [-4.66, 7.55, 16.93], [4.66, 4.87, 16.93], [6.21, 6.21, 18.48], [3.1, 3.1, 18.48], [1.34, 4.66, 20.03], [-1.34, 7.76, 20.03], [0.0, 9.31, 21.58], [3.1, 6.21, 21.58], [-1.55, 10.65, 23.13], [1.55, 1.76, 23.13], [3.1, 3.1, 24.68], [6.21, 6.21, 24.68], [-1.76, 7.76, 26.23], [1.76, 4.66, 26.23], [3.1, 6.19, 27.78], [-0.01, 9.37, 27.76], [-4.79, 7.51, 29.47], [4.57, 4.79, 29.36], [5.59, 6.67, 30.83], [-2.43, 8.59, 30.71], [-0.86, 7.85, 32.87], [1.67, 10.66, 7.24], [0.49, 3.67, 9.27], [-3.58, 5.71, 9.36], [-1.47, 4.44, 10.73], [1.56, 7.95, 10.68], [-3.09, 3.09, 12.25], [0.0, 6.25, 12.3], [4.44, 7.76, 13.83], [-4.44, 4.66, 13.83], [-3.1, 6.21, 15.38], [0.0, 3.1, 15.38], [1.55, 7.55, 16.93], [-1.55, 4.87, 16.93], [0.0, 6.21, 18.48], [3.1, 9.31, 18.48], [1.34, 10.87, 20.03], [-1.34, 1.55, 20.03], [0.0, 3.1, 21.58], [-3.1, 6.21, 21.58], [-1.55, 4.44, 23.13], [1.55, 7.97, 23.13], [3.1, 9.31, 24.68], [0.0, 6.21, 24.68], [4.44, 7.76, 26.23], [-4.44, 4.66, 26.23], [-3.18, 6.23, 27.84], [0.01, 3.14, 27.81], [1.5, 7.56, 29.25], [-1.62, 4.84, 29.41], [-0.39, 6.67, 30.7], [3.75, 8.61, 30.65], [4.08, 7.02, 32.91], [2.53, 8.91, 53.15], [-4.91, 5.2, 52.94], [0.05, 1.48, 51.26], [0.67, 9.54, 51.22], [-3.06, 4.57, 51.22], [-4.91, 5.2, 49.24], [0.05, 1.47, 49.25], [-4.3, 7.06, 47.33], [5.64, 5.82, 47.32], [0.05, 1.47, 47.29], [-4.92, 5.19, 45.54], [0.05, 1.47, 45.35], [-4.92, 5.19, 43.06], [0.05, 1.47, 42.87], [-4.92, 5.19, 41.12], [-3.06, 4.57, 41.09], [0.67, 9.54, 41.09], [0.07, 1.48, 39.16], [-4.93, 5.19, 39.16], [5.63, 5.83, 37.18], [-4.29, 7.06, 37.21], [-4.93, 5.21, 37.15], [0.08, 1.51, 35.42], [-4.89, 5.19, 35.27], [0.05, 1.46, 53.15], [-1.19, 3.96, 52.94], [-2.43, 6.44, 51.26], [-1.81, 2.09, 51.22], [0.67, 3.33, 51.22], [-1.19, 3.96, 49.24], [-2.44, 6.43, 49.25], [-0.57, 5.81, 47.33], [-3.06, 4.57, 47.32], [-2.44, 6.44, 47.29], [-1.19, 3.95, 45.54], [-2.43, 6.44, 45.35], [-1.19, 3.95, 43.06], [-2.44, 6.44, 42.87], [-1.19, 3.95, 41.12], [0.67, 3.33, 41.09], [-1.81, 2.09, 41.09], [-2.46, 6.43, 39.16], [-1.2, 3.94, 39.16], [-3.06, 4.56, 37.22], [-0.57, 5.83, 37.22], [-1.2, 3.97, 37.14], [-2.47, 6.4, 35.43], [-1.17, 4.01, 35.28], [1.29, 5.19, 53.15], [0.05, 7.69, 52.94], [-1.19, 10.17, 51.26], [-0.57, 5.81, 51.22], [1.91, 7.06, 51.22], [0.05, 7.68, 49.24], [-1.19, 10.16, 49.25], [0.67, 9.54, 47.33], [-1.81, 8.3, 47.32], [-1.19, 10.16, 47.29], [0.05, 7.68, 45.54], [-1.19, 10.16, 45.35], [0.05, 7.68, 43.06], [-1.19, 10.16, 42.87], [0.05, 7.68, 41.12], [1.91, 7.06, 41.09], [-0.57, 5.82, 41.09], [-1.19, 10.16, 39.16], [0.05, 7.69, 39.13], [-1.8, 8.3, 37.13], [0.66, 9.54, 37.18], [0.03, 7.68, 37.19], [-1.21, 10.21, 35.42], [0.15, 7.63, 35.22], [-1.2, 10.16, 53.15], [3.78, 6.45, 52.94], [2.54, 8.93, 51.26], [3.15, 4.57, 51.22], [5.64, 5.81, 51.22], [3.78, 6.44, 49.24], [2.53, 8.92, 49.25], [-1.81, 2.09, 47.33], [1.91, 7.06, 47.32], [2.53, 8.92, 47.29], [3.77, 6.44, 45.54], [2.53, 8.92, 45.35], [3.77, 6.44, 43.06], [2.53, 8.92, 42.87], [3.77, 6.44, 41.12], [5.64, 5.81, 41.09], [3.15, 4.57, 41.09], [2.53, 8.95, 39.15], [3.78, 6.45, 39.13], [1.93, 7.06, 37.18], [-1.82, 2.08, 37.13], [3.77, 6.45, 37.21], [2.49, 8.95, 35.42], [3.75, 6.31, 35.2], [-2.44, 6.43, 53.15], [2.54, 2.72, 52.94], [1.29, 5.2, 51.26], [-4.3, 7.06, 51.22], [-1.81, 8.3, 51.22], [2.54, 2.71, 49.24], [1.29, 5.19, 49.25], [3.15, 4.57, 47.33], [0.67, 3.33, 47.32], [1.29, 5.19, 47.29], [2.53, 2.71, 45.54], [1.29, 5.19, 45.35], [2.53, 2.71, 43.06], [1.29, 5.2, 42.87], [2.53, 2.71, 41.12], [-1.81, 8.3, 41.09], [-4.3, 7.06, 41.09], [1.27, 5.17, 39.15], [2.56, 2.71, 39.16], [0.66, 3.33, 37.24], [3.16, 4.58, 37.22], [2.52, 2.73, 37.14], [1.28, 5.21, 35.41], [2.45, 2.75, 35.28]], "largest_force_eV_per_A": 0.065}, "notes_on_the_results": {"warnings": ["CuInTe₂'s bare levels, and so the dipole, are those of its partly filled plane, and may be far from a real surface's. So may the line-up, where the crystals hardly bond."]}, "run_times": ["structure search with the learned potential PET-MAD and D3 (184 atoms): 366 s on 16 vCPUs (AMD EPYC).", "r²SCAN+rVV10 potentials and edges of a bulk crystal in our DFT code, 2 runs (8 to 12 atoms): 7 to 9 s each on 16 vCPUs (AMD EPYC).", "HSE06 band edges of a bulk crystal in our DFT code, 2 runs (8 to 12 atoms): 14 s each on 16 vCPUs (AMD EPYC).", "r²SCAN+rVV10 relaxation of a slab in our DFT code, 3 runs (64 to 184 atoms): 71 to 1,402 s each on 16 vCPUs (AMD EPYC).", "r²SCAN+rVV10 single point of a slab in our DFT code (184 atoms): 359 s on 60 vCPUs (AMD EPYC).", "r²SCAN+rVV10 single point of a slab in our DFT code, 2 runs (64 to 120 atoms): 89 to 164 s each on 16 vCPUs (AMD EPYC, Intel Xeon)."]}